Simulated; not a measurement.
{"formula": "Mg4GaGe3", "space_group": "Pmm2", "property": "plasma frequency and Fermi velocity", "method": {"name": "r²SCAN", "program": "The DFT code and BoltzTraP2 26.3.1", "known_error": "In our tests on 28 metals, its plasma frequencies missed the measured ones by 13% in the median and were mostly too high, most of all in the magnets Fe and FeSn, at 1.7 and 2.6 times the measured."}, "notes": ["BoltzTraP2 interpolated the bands from 576 irreducible k-points. The sums over the Fermi surface are at 300 K, without spin–orbit coupling. The plasma frequency is Drude's, unscreened. All electrons are taken to have one mean free path λ, which isn't calculated. Correlations that make electrons heavier are left out."], "structure": {"cell": {"a": 3.895, "b": 4.133, "c": 9.791}, "sites": [["Mg", "1a", 0, 0, 0], ["Mg", "1b", 0, 0.5, 0.5063], ["Mg", "1c", 0.5, 0, 0.2789], ["Mg", "1d", 0.5, 0.5, 0.7729], ["Ga", "1a", 0, 0, 0.7229], ["Ge", "1b", 0, 0.5, 0.2265], ["Ge", "1c", 0.5, 0, 0.5561], ["Ge", "1d", 0.5, 0.5, 0.0544]], "relaxed_in": "r²SCAN", "starting_structure": "a guess, made by putting other elements into a structure that a learned potential had relaxed, and scaling its cell"}, "values": {"plasma_frequency_eV": 4.47, "rms_fermi_velocity_1e5_m_per_s": 7.21, "resistivity_times_mean_free_path_1e-16_ohm_m2": 19.5, "lowest_plasma_frequency_eV": 3.89, "highest_plasma_frequency_eV": 5.33, "resistivity_times_mean_free_path_along_best_axis_1e-16_ohm_m2": 15.4, "resistivity_times_mean_free_path_along_worst_axis_1e-16_ohm_m2": 23.8}, "ground_state": {"method": "r²SCAN", "program": "dft", "energy_above_hull_meV_per_atom": 122, "magnetic_order": "none"}, "notes_on_the_results": {"notes": ["The plasma frequency is 5.33 eV along b, 4.04 along a and 3.89 along c, with a root mean square of 4.47. On their own k-mesh, these sums have 0.29 states per eV and atom at the Fermi level.", "The resistivity times λ is 15.4 × 10⁻¹⁶ Ω m² along b, 21.3 along a and 23.8 along c, with a harmonic mean of 19.5."]}, "run_times": {"this_property": ["r²SCAN single point with band energies (8 atoms, 288 k-points, bands at 100 k-points): 21 s on 4 vCPUs (AMD EPYC).", "r²SCAN single point with band energies, 4 runs (8 atoms, 288 k-points): from 11 s (bands at 231 k-points) to 21 s (bands at 576 k-points) on 16 vCPUs (AMD EPYC), summing to 63 s.", "BoltzTraP2, band interpolation and Boltzmann transport, 3 runs (8 atoms, 7 bands): from 7 s (100 irreducible k-points) to 12 s (576 irreducible k-points) on 4 vCPUs (AMD EPYC), summing to 28 s.", "Together these used 20 vCPU-minutes."]}}